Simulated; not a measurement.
{"series": "Adsorption of trimethylsilyl compounds, Me3SiX, on β-Si₃N₄(0001) with 6.0 NH₂ and 6.0 NH per nm²", "what_changes": "the group X", "about": "These values are gathered from the members' own records, and the series may have further members that aren't given here. A pair of members is compared in the methods that have both. The methods disagree on it if two put it in opposite orders, each by more than any stated margin, and it's otherwise too close to tell if one is within that margin. Signs are counted likewise. A percentage is null where the mean size is within the margin. Agreement between methods doesn't show that they're right.", "quantities": [{"quantity": "adsorption energy, in eV", "methods_and_checks": ["Plane-wave PAW DFT, with one adsorbate in a periodic slab's cell. A learned potential proposed the poses, r²SCAN+rVV10 relaxed the best, and the other functionals took its lowest structure, which they relaxed again on metals and left as it was elsewhere, so another form may be lower in them. Each value is for the lowest structure found in which the adsorbate stays whole, counted from the clean slab and the free adsorbate, and is negative for binding. A member that reacted in every start, or in effect in its lowest structure, is missing. Reactions weren't searched for and no barrier was calculated, so a member with no remark on a lower product may be only metastable too. Members can also differ in their cell, as each one's coverage shows, and unlike surfaces in their slab's thickness and in how fully they're ended."], "members": [{"member": "SiHMe3", "note": "0.7 per nm²; no bond to the surface; its class is unchecked against measurements", "r²SCAN+rVV10": -0.42, "rev-vdW-DF2": -0.36, "RPBE-D3": -0.45, "HSE06-D3": -0.47, "ωB97M-V": -0.44}, {"member": "SiMe4", "note": "0.7 per nm²; no bond to the surface; its class is unchecked against measurements", "r²SCAN+rVV10": -0.42, "rev-vdW-DF2": -0.36, "RPBE-D3": -0.46, "HSE06-D3": -0.48, "ωB97M-V": -0.45}, {"member": "SiMe3F", "note": "0.7 per nm²; no bond to the surface; its class is unchecked against measurements", "r²SCAN+rVV10": -0.43, "rev-vdW-DF2": -0.37, "RPBE-D3": -0.47, "HSE06-D3": -0.48, "ωB97M-V": -0.46}, {"member": "SiMe3Cl", "note": "0.7 per nm²; no bond to the surface; its class is unchecked against measurements", "r²SCAN+rVV10": -0.44, "rev-vdW-DF2": -0.4, "RPBE-D3": -0.47, "HSE06-D3": -0.52, "ωB97M-V": -0.47}, {"member": "SiMe3(OH)", "note": "0.7 per nm²; hydrogen-bonded; its class is unchecked against measurements", "r²SCAN+rVV10": -0.67, "rev-vdW-DF2": -0.57, "RPBE-D3": -0.73, "HSE06-D3": -0.7, "ωB97M-V": -0.65}, {"member": "SiMe3(OMe)", "note": "0.7 per nm²; hydrogen-bonded; its class is unchecked against measurements", "r²SCAN+rVV10": -0.49, "rev-vdW-DF2": -0.43, "RPBE-D3": -0.51, "HSE06-D3": -0.54, "ωB97M-V": -0.52}, {"member": "SiMe3(NMe2)", "note": "0.7 per nm²; hydrogen-bonded; its class is unchecked against measurements", "r²SCAN+rVV10": -0.54, "rev-vdW-DF2": -0.5, "RPBE-D3": -0.57, "HSE06-D3": -0.62, "ωB97M-V": -0.57}, {"member": "SiMe3(NEt2)", "note": "0.7 per nm²; hydrogen-bonded; its class is unchecked against measurements", "r²SCAN+rVV10": -0.63, "rev-vdW-DF2": -0.54, "RPBE-D3": -0.64, "HSE06-D3": -0.69, "ωB97M-V": -0.68}, {"member": "SiMe3(NC4H8)", "note": "0.7 per nm²; hydrogen-bonded; its class is unchecked against measurements", "r²SCAN+rVV10": -0.67, "rev-vdW-DF2": -0.59, "RPBE-D3": -0.7, "HSE06-D3": -0.73, "ωB97M-V": -0.71}, {"member": "SiMe3(NHSiMe3)", "note": "0.7 per nm²; hydrogen-bonded; its class is unchecked against measurements", "r²SCAN+rVV10": -0.64, "rev-vdW-DF2": -0.55, "RPBE-D3": -0.69, "HSE06-D3": -0.75, "ωB97M-V": -0.68}], "agreement": {"margin": 0.05, "all methods": {"on_each_member's_sign": {"agree": 10, "disagree": 0}, "on_each_pair's_order": {"agree": 27, "disagree": 0, "too_close_to_tell": 18}}, "rev-vdW-DF2 against r²SCAN+rVV10": {"on_each_member's_sign": {"agree": 10, "disagree": 0}, "on_each_pair's_order": {"agree": 29, "disagree": 0, "too_close_to_tell": 16}, "mean_difference": 0.068, "mean_absolute_difference_as_percent_of_the_mean_size": 12.7, "mean_absolute_difference_in_changes_between_members_as_percent_of_their_mean_size": 19.4}, "RPBE-D3 against r²SCAN+rVV10": {"on_each_member's_sign": {"agree": 10, "disagree": 0}, "on_each_pair's_order": {"agree": 29, "disagree": 0, "too_close_to_tell": 16}, "mean_difference": -0.034, "mean_absolute_difference_as_percent_of_the_mean_size": 6.4, "mean_absolute_difference_in_changes_between_members_as_percent_of_their_mean_size": 13.1}, "HSE06-D3 against r²SCAN+rVV10": {"on_each_member's_sign": {"agree": 10, "disagree": 0}, "on_each_pair's_order": {"agree": 31, "disagree": 0, "too_close_to_tell": 14}, "mean_difference": -0.063, "mean_absolute_difference_as_percent_of_the_mean_size": 11.8, "mean_absolute_difference_in_changes_between_members_as_percent_of_their_mean_size": 19.6}, "ωB97M-V against r²SCAN+rVV10": {"on_each_member's_sign": {"agree": 10, "disagree": 0}, "on_each_pair's_order": {"agree": 31, "disagree": 0, "too_close_to_tell": 14}, "mean_difference": -0.028, "mean_absolute_difference_as_percent_of_the_mean_size": 6.0, "mean_absolute_difference_in_changes_between_members_as_percent_of_their_mean_size": 14.5}}}]}